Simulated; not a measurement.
{"series": "Adsorption of the methylaluminium chlorides on GaN(0001), with NH₂ on three in four of the top Ga atoms and NH₃ on the rest, beyond DFT", "what_changes": "the number of Cl", "about": "These values are gathered from the members' own records, and the series may have further members that aren't given here. A pair of members is compared in the methods that have both. The methods disagree on it if two put it in opposite orders, each by more than any stated margin, and it's otherwise too close to tell if one is within that margin. Signs are counted likewise. A percentage is null where the mean size is within the margin. Agreement between methods doesn't show that they're right.", "quantities": [{"quantity": "adsorption energy, in eV", "methods_and_checks": ["Plane-wave PAW DFT, with one adsorbate in a periodic slab's cell. A learned potential proposed the poses, r²SCAN+rVV10 relaxed the best, and the other functionals took its lowest structure, which they relaxed again on metals and left as it was elsewhere, so another form may be lower in them. Each value is for the lowest structure found in which the adsorbate stays whole, counted from the clean slab and the free adsorbate, and is negative for binding. A member that reacted in every start, or in effect in its lowest structure, is missing. Reactions weren't searched for and no barrier was calculated, so a member with no remark on a lower product may be only metastable too. Members can also differ in their cell, as each one's coverage shows, and unlike surfaces in their slab's thickness and in how fully they're ended. The methods beyond DFT are single points on r²SCAN+rVV10's structures. The RPA takes the whole slab and PBEsol's orbitals, and rSE adds renormalised single excitations. A CCSD(T)-corrected value is RPA+rSE's on the slab, or failing that r²SCAN+rVV10's, plus CCSD(T)'s difference from it on a capped cluster."], "members": [{"member": "AlMe3", "note": "1.0 per nm²; Al bonded to the surface's N at 2.09 Å; counted from the monomer, though its vapour can be largely dimers; in r²SCAN+rVV10 its class is unchecked against measurements; in RPA+rSE its class is unchecked against measurements", "RPA+rSE": -1.04, "RPA": -0.88, "r²SCAN+rVV10": -1.15, "rev-vdW-DF2": -0.91, "RPBE-D3": -0.99, "HSE06-D3": -1.17, "ωB97M-V": -1.13}, {"member": "AlMe2Cl", "note": "1.0 per nm²; Al bonded to the surface's N at 2.03 Å, hydrogen-bonded; counted from the monomer, though its vapour can be largely dimers; in r²SCAN+rVV10 its class is unchecked against measurements; in RPA+rSE its class is unchecked against measurements", "RPA+rSE": -1.27, "RPA": -1.12, "r²SCAN+rVV10": -1.4, "rev-vdW-DF2": -1.15, "RPBE-D3": -1.24, "HSE06-D3": -1.46, "ωB97M-V": -1.38}, {"member": "AlCl3", "note": "1.0 per nm²; Al bonded to the surface's N at 1.96 Å, hydrogen-bonded; counted from the monomer, though its vapour can be largely dimers; in r²SCAN+rVV10 its class is unchecked against measurements; in RPA+rSE its class is unchecked against measurements", "RPA+rSE": -1.76, "RPA": -1.62, "r²SCAN+rVV10": -1.91, "rev-vdW-DF2": -1.65, "RPBE-D3": -1.72, "HSE06-D3": -2.04, "ωB97M-V": -1.88}], "agreement": {"margin": 0.05, "all methods": {"on_each_member's_sign": {"agree": 3, "disagree": 0}, "on_each_pair's_order": {"agree": 3, "disagree": 0}}, "RPA against RPA+rSE": {"on_each_member's_sign": {"agree": 3, "disagree": 0}, "on_each_pair's_order": {"agree": 3, "disagree": 0}, "mean_difference": 0.15, "mean_absolute_difference_as_percent_of_the_mean_size": 11.1, "mean_absolute_difference_in_changes_between_members_as_percent_of_their_mean_size": 2.8}, "r²SCAN+rVV10 against RPA+rSE": {"on_each_member's_sign": {"agree": 3, "disagree": 0}, "on_each_pair's_order": {"agree": 3, "disagree": 0}, "mean_difference": -0.13, "mean_absolute_difference_as_percent_of_the_mean_size": 9.6, "mean_absolute_difference_in_changes_between_members_as_percent_of_their_mean_size": 5.6}, "rev-vdW-DF2 against RPA+rSE": {"on_each_member's_sign": {"agree": 3, "disagree": 0}, "on_each_pair's_order": {"agree": 3, "disagree": 0}, "mean_difference": 0.12, "mean_absolute_difference_as_percent_of_the_mean_size": 8.8, "mean_absolute_difference_in_changes_between_members_as_percent_of_their_mean_size": 2.8}, "RPBE-D3 against RPA+rSE": {"on_each_member's_sign": {"agree": 3, "disagree": 0}, "on_each_pair's_order": {"agree": 3, "disagree": 0}, "mean_difference": 0.04, "mean_absolute_difference_as_percent_of_the_mean_size": 2.9, "mean_absolute_difference_in_changes_between_members_as_percent_of_their_mean_size": 2.8}, "HSE06-D3 against RPA+rSE": {"on_each_member's_sign": {"agree": 3, "disagree": 0}, "on_each_pair's_order": {"agree": 3, "disagree": 0}, "mean_difference": -0.2, "mean_absolute_difference_as_percent_of_the_mean_size": 14.7, "mean_absolute_difference_in_changes_between_members_as_percent_of_their_mean_size": 20.8}, "ωB97M-V against RPA+rSE": {"on_each_member's_sign": {"agree": 3, "disagree": 0}, "on_each_pair's_order": {"agree": 3, "disagree": 0}, "mean_difference": -0.107, "mean_absolute_difference_as_percent_of_the_mean_size": 7.9, "mean_absolute_difference_in_changes_between_members_as_percent_of_their_mean_size": 4.2}}}]}